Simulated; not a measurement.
{"property": "segregation of a dopant, solute or vacancy to a planar fault", "host": "Ta", "host_structure": "bcc", "fault": "coherent twin boundary on (1 1 2)", "guest": "Sb on a site of Ta", "series": ["Guests on sites of Ta at the coherent twin boundary on (1 1 2) in bcc Ta"], "definition": "A segregation energy is that of the cell with the guest at a site, less that with it at the reference, 8.8 Å from the fault's middle. A negative one means that the fault binds the guest. The crystal is mirrored across the boundary. As the clean fault relaxed, its two sides moved 0.5 Å sideways from the ideal structure's.", "method": "r²SCAN, with plane waves and PAW, in a fixed periodic cell of 156 sites, in which the faults lie 18 Å apart and the guest 9.3 Å from its images. The learned potential PET-MAD, which knows no charge, relaxed 15 starts, with the guest or its neighbours pushed off each site. r²SCAN relaxed every atom, from each ideal site, keeping each start's symmetry, with each grain's centre held sideways. The plane waves faded out smoothly about a cutoff of 330 eV, with Gaussian smearing of 0.2 eV, and energies are taken to zero width. It was relaxed on 4×4×1 k-points, and its energy is on 7×6×2 (generalised). The DFT code's search for lower electronic states ran on each final structure, on the coarser mesh, and included magnetic ones. PBEsol and RPBE repeated the main sites as single points on r²SCAN's structures, at 300 and 300 eV. The structures were scaled by 0.993 for PBEsol and 1.010 for RPBE, which brings the pure host to that functional's own volume. There is no spin–orbit coupling, and no vibration or temperature. Neighbours are listed out to 3.49 Å, or to 1.22 times the nearest one's distance if that is more.", "known_errors": "These segregation energies haven't been checked against measurements. Wider or longer cells, or denser k-meshes, moved the energies of ten substitutional solutes in nonmagnetic elemental metals by 0.005 eV (5%) on average, and at most by 0.02. Larger cells weren't tried in compounds. A search with three times the starts and no symmetry changed one of 13 cases drawn at random, none of them an interstitial, by over 0.01 eV. That was Ni in TiN, by 0.06, which can leave its site in several directions. A metal's expansion is an estimate, corrected by the finer mesh's stress and a guessed stiffness, and can differ by 0.05 Å from its relaxed structure's.", "doubts": ["Some of these results are doubtful; see the notes after them."], "segregation_energy_on_the_site_nearest_the_fault's_middle_eV": {"r2SCAN": -0.1, "PBEsol": -0.13, "RPBE": -0.116}, "agreement": "The methods agree on the sign. They span 0.03, or 26% of their mean size.", "sites": [{"height_ang": -0.67, "segregation_energy_eV": {"r2SCAN": -0.1, "PBEsol": -0.13, "RPBE": -0.116}, "r2SCAN": {"without_the_guest": {"neighbours_ang": "1 Ta at 2.810, 2 Ta at 2.856, 2 Ta at 2.862, 1 Ta at 2.909, 4 Ta at 3.054, 1 Ta at 3.258, 2 Ta at 3.385", "bader_charge_e": 0.02}, "neighbours_ang": "2 Ta at 2.888, 2 Ta at 2.899, 1 Ta at 2.917, 1 Ta at 2.931, 2 Ta at 3.068, 2 Ta at 3.118, 1 Ta at 3.222, 2 Ta at 3.357", "move_off_the_site_ang": 0.09, "bader_charge_e": -1.01, "segregation_on_the_coarser_mesh_eV": -0.094}}, {"height_ang": -2.08, "segregation_energy_eV": {"r2SCAN": 0.023, "PBEsol": 0.004, "RPBE": -0.012}, "r2SCAN": {"without_the_guest": {"neighbours_ang": "1 Ta at 2.810, 1 Ta at 2.824, 2 Ta at 2.843, 2 Ta at 2.856, 2 Ta at 2.862, 1 Ta at 3.281, 2 Ta at 3.289, 2 Ta at 3.385", "bader_charge_e": -0.04}, "neighbours_ang": "1 Ta at 2.875, 2 Ta at 2.886, 1 Ta at 2.904, 1 Ta at 2.914, 1 Ta at 2.925, 2 Ta at 2.949, 1 Ta at 3.169, 2 Ta at 3.259, 2 Ta at 3.438", "move_off_the_site_ang": 0.12, "bader_charge_e": -1.04, "segregation_on_the_coarser_mesh_eV": 0.043}}, {"height_ang": -3.38, "segregation_energy_eV": {"r2SCAN": 0.122}, "r2SCAN": {"without_the_guest": {"neighbours_ang": "2 Ta at 2.843, 3 Ta at 2.862, 2 Ta at 2.868, 1 Ta at 2.909, 1 Ta at 3.258, 2 Ta at 3.289, 2 Ta at 3.301, 1 Ta at 3.318", "bader_charge_e": 0.02}, "neighbours_ang": "3 Ta at 2.913, 3 Ta at 2.936, 1 Ta at 2.953, 1 Ta at 2.980, 2 Ta at 3.257, 1 Ta at 3.276, 1 Ta at 3.319, 2 Ta at 3.328", "move_off_the_site_ang": 0.03, "bader_charge_e": -1.01, "segregation_on_the_coarser_mesh_eV": 0.134}}, {"height_ang": -7.44, "segregation_energy_eV": {"r2SCAN": -0.027}, "r2SCAN": {"without_the_guest": {"neighbours_ang": "7 Ta at 2.862, 1 Ta at 2.866, 3 Ta at 3.302, 3 Ta at 3.309", "bader_charge_e": 0.0}, "neighbours_ang": "2 Ta at 2.931, 4 Ta at 2.937, 2 Ta at 2.942, 1 Ta at 3.303, 4 Ta at 3.310, 1 Ta at 3.318", "move_off_the_site_ang": 0.0, "bader_charge_e": -1.01, "segregation_on_the_coarser_mesh_eV": -0.018}}, {"height_ang": -8.79, "role": "the reference", "stands_at_eV": 0.0, "r2SCAN": {"without_the_guest": {"neighbours_ang": "8 Ta at 2.862, 6 Ta at 3.307", "bader_charge_e": 0.0}, "neighbours_ang": "8 Ta at 2.936, 2 Ta at 3.304, 4 Ta at 3.312", "move_off_the_site_ang": 0.0, "bader_charge_e": -1.01}}], "relaxation_volume_at_the_reference_from_the_cell's_pressure_r2SCAN_ang3": 2.6, "clean_fault_r2SCAN": {"energy_mJ_per_m2": 255, "expansion_along_the_normal_ang": 0.04, "volume_for_each_site_ang3": 18.09}, "perfect_crystal_r2SCAN": {"space_group": "Im-3m (229)", "unstrained_cell_to_which_the_indices_refer": {"a_ang": 3.305, "b_ang": 3.305, "c_ang": 3.305, "alpha": 90.0, "beta": 90.0, "gamma": 90.0}, "bulk_modulus_at_fixed_shape_and_sites_GPa": 200}, "structures_r2SCAN": {"about": "The atoms are those nearest the guest, in Å from it, with z along the fault's normal.", "cell_ang": [[0.0, -9.348, 0.0], [8.587, 4.674, 0.0], [0.0, 0.0, 35.15]], "at_a_height_of_-0.67_ang": ["Sb 0.000 0.000 0.000", "Ta -2.886 0.000 0.076", "Ta -0.498 0.000 2.846", "Ta 0.906 -2.390 -1.368", "Ta 0.906 2.390 -1.368", "Ta -1.046 0.000 -2.723", "Ta 2.928 0.000 0.124", "Ta -1.398 2.328 1.428", "Ta -1.398 -2.328 1.428", "Ta 1.514 -2.324 1.426", "Ta 1.514 2.324 1.426", "Ta 1.849 0.000 -2.639", "Ta -1.988 2.353 -1.335", "Ta -1.988 -2.353 -1.335", "Ta 2.399 0.000 2.894", "Ta -3.375 0.000 2.833", "Ta 3.743 -2.340 -1.304", "Ta 3.743 2.340 -1.304", "Ta -0.053 -2.349 -4.011", "Ta -0.053 2.349 -4.011", "Ta 0.028 4.674 0.066", "Ta -3.872 0.000 -2.639", "Ta 0.438 -2.325 4.138", "Ta 0.438 2.325 4.138", "Ta -4.237 2.334 1.440", "Ta -4.237 -2.334 1.440"], "at_the_reference": ["Sb 0.000 0.000 0.000", "Ta 2.934 0.000 -0.001", "Ta -2.934 0.000 0.001", "Ta 0.980 -2.394 -1.386", "Ta -0.980 2.394 1.386", "Ta 0.980 2.394 -1.386", "Ta -0.980 -2.394 1.386", "Ta 0.978 0.000 2.770", "Ta -0.978 0.000 -2.770", "Ta 1.903 0.000 -2.700", "Ta -1.903 0.000 2.700", "Ta 1.915 -2.339 1.354", "Ta -1.915 2.339 -1.354", "Ta 1.915 2.339 1.354", "Ta -1.915 -2.339 -1.354", "Ta 0.000 -4.674 0.000", "Ta 3.819 0.000 2.705", "Ta -3.819 0.000 -2.705", "Ta -3.823 2.343 1.347", "Ta 3.823 -2.343 -1.347", "Ta -3.823 -2.343 1.347", "Ta 3.823 2.343 -1.347", "Ta 0.008 -2.343 4.058", "Ta -0.008 -2.343 -4.058", "Ta 0.008 2.343 4.058", "Ta -0.008 2.343 -4.058"]}, "notes_on_the_results": {"doubts": ["The two farthest sites differ by 0.027 eV, or 22% of the largest energy near the fault, so the reference is that uncertain."]}, "run_times": ["r²SCAN relaxation of the perfect crystal, in the DFT code (1 atoms): 18 s on 8 vCPUs (AMD EPYC).", "a search of a boundary's structures on the learned potential PET-MAD (26 atoms): 58 s on 16 vCPUs (AMD EPYC).", "r²SCAN relaxation of a fault, with single points of it and of the perfect crystal, in the DFT code, in which at least one calculation stopped for want of memory (26 atoms): 2,275 s on 16 vCPUs (AMD EPYC).", "a search of a guest's sites and forms on the learned potential PET-MAD (156 atoms): 30 s on 16 vCPUs (Intel Xeon).", "r²SCAN runs of the wide cell without a guest, in the DFT code, 2 runs (156 atoms): 233 to 1,662 s each on 16 vCPUs (AMD EPYC).", "r²SCAN relaxation and single point of a guest at one site, in the DFT code, 5 runs (156 atoms): 2,627 to 3,689 s each on 32 vCPUs (AMD EPYC 9755, Intel Xeon).", "PBEsol search for the perfect crystal's volume, in the DFT code (1 atoms): 7 s on 8 vCPUs (AMD EPYC).", "PBEsol single points on r²SCAN's structures, in the DFT code, 3 runs (156 atoms): 1,530 to 4,605 s each on 16 vCPUs (AMD EPYC 9755, Intel Xeon 6975P-C).", "RPBE search for the perfect crystal's volume, in the DFT code (1 atoms): 6 s on 8 vCPUs (AMD EPYC).", "RPBE single points on r²SCAN's structures, in the DFT code, 3 runs (156 atoms): 1,916 to 3,042 s each on 16 vCPUs (AMD EPYC 9755, Intel Xeon 6975P-C)."]}